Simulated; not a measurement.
{"formula": "AuP10", "space_group": "P-1", "property": "Bader charges", "method": {"name": "r²SCAN+rVV10, with Bader's analysis of the density", "program": "our DFT code", "known_error": "In our tests on over 100 crystals, our DFT code's and VASP's mean charges of an element differed by 0.01 e in the median, and by about 0.3 e at most, in perchlorates, where our DFT code's match a calculation with all the electrons."}, "notes": ["Sites are numbered by element in the order of the structure's list, and are given only where an element's atoms differ by 0.05 e or more.", "A Bader charge is not an oxidation state: in a salt it's usually smaller, and in an alloy it also counts how the atoms share the space.", "Our own script averages the atoms' charges, and gives any maximum of the density on a bond between two like atoms of a non-metal or metalloid to those atoms.", "The values leave out spin–orbit coupling."], "caution": "The crystal's structure or ground state is in some doubt; see the notes after the results.", "values": {"mean_charges_e": {"Au": -0.16, "P": 0.02}, "charges_of_unlike_sites_e": {"P1": 0.01, "P2": 0.03, "P3": 0.05, "P4": 0.02, "P5": 0.01, "P6": 0.01, "P7": 0.0, "P8": 0.0, "P9": 0.03, "P10": 0.01, "P11": 0.03, "P12": 0.04, "P13": -0.01, "P14": 0.03, "P15": -0.01, "P16": 0.0, "P17": 0.0, "P18": 0.04, "P19": 0.03, "P20": 0.0}, "mean_basin_volumes_Å3": {"Au": 25.2, "P": 20.9}}, "structure": {"cell": {"a": 7.367, "b": 11.62, "c": 11.958, "alpha": 67.71, "beta": 83.21, "gamma": 83.88}, "sites": [["Au", "2i", 0.2291, 0.1264, 0.464], ["Au", "2i", 0.2248, 0.8258, 0.7619], ["P", "2i", 0.0625, 0.3158, 0.9173], ["P", "2i", 0.0618, 0.5446, 0.6893], ["P", "2i", 0.0722, 0.826, 0.4589], ["P", "2i", 0.0794, 0.0985, 0.1936], ["P", "2i", 0.1699, 0.8941, 0.2609], ["P", "2i", 0.1791, 0.1242, 0.0029], ["P", "2i", 0.1741, 0.6268, 0.4992], ["P", "2i", 0.1892, 0.3532, 0.7316], ["P", "2i", 0.2276, 0.4325, 0.9754], ["P", "2i", 0.2387, 0.6039, 0.7945], ["P", "2i", 0.2538, 0.2062, 0.2442], ["P", "2i", 0.2525, 0.9002, 0.54], ["P", "2i", 0.4717, 0.9033, 0.2648], ["P", "2i", 0.4878, 0.4296, 0.2936], ["P", "2i", 0.4744, 0.635, 0.5117], ["P", "2i", 0.4813, 0.1442, 0.0066], ["P", "2i", 0.4955, 0.6538, 0.0604], ["P", "2i", 0.4956, 0.1631, 0.5364], ["P", "2i", 0.4983, 0.8901, 0.8001], ["P", "2i", 0.4938, 0.3712, 0.7486]], "relaxed_in": "r²SCAN+rVV10", "starting_structure": "a guess, made by putting other elements into another crystal's structure, and relaxing or resizing it with learned potentials"}, "ground_state": {"method": "r²SCAN+rVV10", "program": "our DFT code", "energy_above_hull_meV_per_atom": 8, "magnetic_order": "none"}, "notes_on_the_results": {"notes": ["The remaining notes are on the crystal's structure and ground state.", "At its size, the gap in r²SCAN+rVV10 is typically 20 to 40% too narrow, by our tests, and can be under half the real one."]}, "run_times": {"this_property": ["Our DFT code, r²SCAN+rVV10 single point with Bader charges (44 atoms, 45 k-points): 48 s on 16 vCPUs (AMD EPYC)."]}}